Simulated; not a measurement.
{"series": "Adsorption of the compounds M(NMe2)4 on a free monolayer of MoS₂", "what_changes": "the central atom M", "about": "These values are gathered from the members' own records, and the series may have further members that aren't given here. A pair of members is compared in the methods that have both. The methods disagree on it if two put it in opposite orders, each by more than any stated margin, and it's otherwise too close to tell if one is within that margin. Signs are counted likewise. A percentage is null where the mean size is within the margin. Agreement between methods doesn't show that they're right.", "quantities": [{"quantity": "adsorption energy, in eV", "methods_and_checks": ["Plane-wave PAW DFT, with one adsorbate in a periodic slab's cell. A learned potential proposed the poses, r²SCAN+rVV10 relaxed the best, and the other functionals took its lowest structure, which they relaxed again on metals and left as it was elsewhere, so another form may be lower in them. Each value is for the lowest structure found in which the adsorbate stays whole, counted from the clean slab and the free adsorbate, and is negative for binding. A member that reacted in every start, or in effect in its lowest structure, is missing. Reactions weren't searched for and no barrier was calculated, so a member with no remark on a lower product may be only metastable too. Members can also differ in their cell, as each one's coverage shows, and unlike surfaces in their slab's thickness and in how fully they're ended."], "members": [{"member": "Ti(NMe2)4", "note": "0.7 per nm²; no bond to the surface; its class is unchecked against measurements", "r²SCAN+rVV10": -0.69, "rev-vdW-DF2": -0.67, "RPBE-D3": -0.78, "HSE06-D3": -0.99, "ωB97M-V": -0.81}, {"member": "Zr(NMe2)4", "note": "0.7 per nm²; Zr partly bonded to the surface's S at 3.35 Å; its class is unchecked against measurements", "r²SCAN+rVV10": -0.84, "rev-vdW-DF2": -0.77, "RPBE-D3": -0.85, "HSE06-D3": -1.18, "ωB97M-V": -0.94}, {"member": "Sn(NMe2)4", "note": "0.7 per nm²; no bond to the surface; its class is unchecked against measurements", "r²SCAN+rVV10": -0.75, "rev-vdW-DF2": -0.72, "RPBE-D3": -0.82, "HSE06-D3": -1.06, "ωB97M-V": -0.93}, {"member": "Hf(NMe2)4", "note": "0.7 per nm²; Hf partly bonded to the surface's S at 3.43 Å; its class is unchecked against measurements", "r²SCAN+rVV10": -0.74, "rev-vdW-DF2": -0.67, "RPBE-D3": -0.76, "HSE06-D3": -1.08, "ωB97M-V": -0.86}], "agreement": {"margin": 0.05, "all methods": {"on_each_member's_sign": {"agree": 4, "disagree": 0}, "on_each_pair's_order": {"agree": 2, "disagree": 0, "too_close_to_tell": 4}}, "rev-vdW-DF2 against r²SCAN+rVV10": {"on_each_member's_sign": {"agree": 4, "disagree": 0}, "on_each_pair's_order": {"agree": 2, "disagree": 0, "too_close_to_tell": 4}, "mean_difference": 0.0475, "mean_absolute_difference_as_percent_of_the_mean_size": 6.3, "mean_absolute_difference_in_changes_between_members_as_percent_of_their_mean_size": 41.3}, "RPBE-D3 against r²SCAN+rVV10": {"on_each_member's_sign": {"agree": 4, "disagree": 0}, "on_each_pair's_order": {"agree": 2, "disagree": 0, "too_close_to_tell": 4}, "mean_difference": -0.0475, "mean_absolute_difference_as_percent_of_the_mean_size": 6.3, "mean_absolute_difference_in_changes_between_members_as_percent_of_their_mean_size": 63.0}, "HSE06-D3 against r²SCAN+rVV10": {"on_each_member's_sign": {"agree": 4, "disagree": 0}, "on_each_pair's_order": {"agree": 4, "disagree": 0, "too_close_to_tell": 2}, "mean_difference": -0.323, "mean_absolute_difference_as_percent_of_the_mean_size": 42.7, "mean_absolute_difference_in_changes_between_members_as_percent_of_their_mean_size": 32.6}, "ωB97M-V against r²SCAN+rVV10": {"on_each_member's_sign": {"agree": 4, "disagree": 0}, "on_each_pair's_order": {"agree": 3, "disagree": 0, "too_close_to_tell": 3}, "mean_difference": -0.13, "mean_absolute_difference_as_percent_of_the_mean_size": 17.2, "mean_absolute_difference_in_changes_between_members_as_percent_of_their_mean_size": 52.2}}}]}